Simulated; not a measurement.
{"formula": "Cu3Cr8SnS16", "space_group": "R3m", "property": "magnetic ground state among collinear orders", "method": {"name": "r²SCAN", "program": "dft", "known_error": "On metals of V to Ni other than oxides and halides in our tests, it told rightly whether a magnet has a net moment or is an antiferromagnet in 82 of 96, made strong magnets' net moments 14% too large on average, and gave moments to 13 of 22 that have no magnetic order. Its competing phases and elements may have used any of our builds. Put on one zero, their energies agreed within 0.13 meV per atom in nine of ten, but about one magnetic run in fifty ended in another state."}, "notes": ["The moments are spins alone, and a site's is that within a sphere whose radius is about 0.4 of its atom's shortest bond.", "A label such as Cu1 counts that element's sites, in the structure's order.", "The values with spin–orbit coupling rest on a further run, with no atom moved and the spins started along c. All the others leave it out.", "The polarisation is averaged over about 0.1 eV.", "Moments that are too large can reverse the polarisation's sign, as they do in iron.", "In our tests r²SCAN made most magnetic metals' net moments too large, a few by over half. A weak moment can be several times too large, and even a large one may not be real.", "Without a U, r²SCAN can turn an insulating sulfide or selenide with moments into a metal, as r²SCAN did GaV₄S₈ in our tests, though most such metals had no gap in HSE06 either."], "caution": "Some of these results are doubtful; see the notes after them.", "structure": {"cell": {"a": 7.069, "c": 34.46}, "sites": [["Cu", "3a", 0, 0, 0], ["Cu", "3a", 0, 0, 0.1247], ["Cu", "3a", 0, 0, 0.5008], ["Cr", "3a", 0, 0, 0.3168], ["Cr", "3a", 0, 0, 0.8108], ["Cr", "9b", 0.1618, 0.8382, 0.8926], ["Cr", "9b", 0.1627, 0.8373, 0.3982], ["Sn", "3a", 0, 0, 0.6256], ["S", "3a", 0, 0, 0.1909], ["S", "3a", 0, 0, 0.4349], ["S", "3a", 0, 0, 0.6955], ["S", "3a", 0, 0, 0.9323], ["S", "9b", 0.1481, 0.8519, 0.2682], ["S", "9b", 0.1572, 0.8428, 0.7697], ["S", "9b", 0.1772, 0.8228, 0.0233], ["S", "9b", 0.1774, 0.8226, 0.5208]], "relaxed_in": "r²SCAN", "starting_structure": "a guess, made by putting other elements into another crystal's structure, and relaxing or resizing it with learned potentials"}, "values": {"magnetic_order": "ferromagnetic", "kind_of_order_is_decided_in_this_method": false, "net_moment_μB_per_formula_unit": 22.98, "magnetisation_T": 0.54, "site_moments_μB": {"Cu1": -0.09, "Cu2": -0.15, "Cu3": -0.12, "Cr1": 2.71, "Cr2": 2.76, "Cr3": 2.72, "Cr4": 2.73, "S1": -0.09, "S2": -0.11, "S3": -0.05, "S4": -0.06, "S5": -0.04, "S6": -0.1, "S7": -0.09, "S8": -0.1}, "spin_polarisation_at_fermi_level_percent": 94, "with_spin_orbit": {"sizes_of_spin_moments_μB": {"Cu": 0.12, "Cr": 2.73}, "net_spin_moment_μB_per_formula_unit": 22.94}, "without_it_on_the_same_k_points": {"sizes_of_spin_moments_μB": {"Cu": 0.12, "Cr": 2.73}, "net_spin_moment_μB_per_formula_unit": 22.94}, "list_of_orders": [{"order": "parallel spins", "energy_meV_per_magnetic_atom": 0}, {"order": "spins opposed in none of the Cr1–Cr4 pairs at 3.44 Å, none of the Cr2–Cr4 pairs at 3.44 Å and all of the Cr1–Cr3 pairs at 3.77 Å", "energy_meV_per_magnetic_atom": 2.3}, {"order": "spins opposed in all of the Cr1–Cr4 pairs at 3.44 Å, none of the Cr2–Cr4 pairs at 3.44 Å and none of the Cr1–Cr3 pairs at 3.77 Å", "energy_meV_per_magnetic_atom": 4.5}]}, "ground_state": {"method": "r²SCAN", "program": "dft", "energy_above_hull_meV_per_atom": 0}, "notes_on_the_results": {"notes": ["By their coarse meshes of k-points, the list's energies can be several meV off.", "The magnetic order is undecided, since the lowest states are too close to rank with confidence. One of them has opposed spins and no net moment, and the values are for another.", "This is the lowest state found from 23 collinear starts. The list's distances and energies, per Cr, are from rougher runs with fewer k-points, on the structure relaxed from parallel spins. With the two compared states relaxed and with the full k-points, the best other state (spins opposed in all of the Cr1–Cr4 pairs at 3.44 Å, none of Cr2–Cr4 at 3.44 Å and none of Cr1–Cr3 at 3.77 Å) lies 1.6 meV per Cr higher. The list leaves out further states, from +8.1 up.", "It isn't a half-metal: the majority spin has a gap of 0.51 eV, but the Fermi level lies 0.22 eV below it."]}}